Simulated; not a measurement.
{"property": "segregation of a dopant, solute or vacancy to a planar fault", "host": "Ru", "host_structure": "hcp", "fault": "coherent twin boundary on (1 0 -1 1)", "guest": "interstitial C", "series": ["Interstitials at the coherent twin boundary on (1 0 -1 1) in hcp Ru"], "definition": "A segregation energy is that of the cell with the guest at a site, less that with it at the reference, 6.2 Å from the fault's middle. A negative one means that the fault binds the guest. The crystal is mirrored across the boundary.", "method": "r²SCAN, with plane waves and PAW, in a fixed periodic cell of 252 sites, in which the faults lie 19 Å apart and the guest 9.7 Å from its images. The learned potential PET-MAD, which knows no charge, relaxed 23 starts, in the empty spheres near the fault and far from it. r²SCAN relaxed every atom from 5 starts, among them the potential's lowest forms, keeping each start's symmetry. The plane waves faded out smoothly about a cutoff of 450 eV, with Gaussian smearing of 0.2 eV, and energies are taken to zero width. It was relaxed on 4×3×1 k-points, and its energy is on 7×6×1 (generalised). The DFT code's search for lower electronic states ran on each final structure, on the coarser mesh, and included magnetic ones. PBEsol and RPBE repeated the main sites as single points on r²SCAN's structures, at 390 and 390 eV. The structures were scaled by 0.996 for PBEsol and 1.011 for RPBE, which brings the pure host to that functional's own volume. There is no spin–orbit coupling, and no vibration or temperature. Neighbours are listed out to 3.22 Å, or to 1.22 times the nearest one's distance if that is more.", "known_errors": "These segregation energies haven't been checked against measurements. Wider or longer cells, or denser k-meshes, moved the energies of ten substitutional solutes in nonmagnetic elemental metals by 0.005 eV (5%) on average, and at most by 0.02. Larger cells weren't tried in compounds. A search with three times the starts and no symmetry changed one of 13 cases drawn at random, none of them an interstitial, by over 0.01 eV. That was Ni in TiN, by 0.06, which can leave its site in several directions. A metal's expansion is an estimate, corrected by the finer mesh's stress and a guessed stiffness, and can differ by 0.05 Å from its relaxed structure's.", "segregation_energy_on_the_lowest_site_found_in_the_fault's_own_layers_eV": {"r2SCAN": -0.414, "PBEsol": -0.42, "RPBE": -0.356}, "agreement": "The methods agree on the sign. They span 0.064, or 16% of their mean size.", "sites": [{"height_ang": 0.0, "segregation_energy_eV": {"r2SCAN": 0.11}, "r2SCAN": {"neighbours_ang": "2 Ru at 1.958, 2 Ru at 2.010, 2 Ru at 2.024", "bader_charge_e": -0.89, "segregation_on_the_coarser_mesh_eV": 0.103}}, {"height_ang": 1.12, "segregation_energy_eV": {"r2SCAN": -0.123}, "r2SCAN": {"neighbours_ang": "2 Ru at 1.952, 1 Ru at 1.977, 2 Ru at 2.014, 1 Ru at 2.231", "bader_charge_e": -0.85, "segregation_on_the_coarser_mesh_eV": -0.135}}, {"height_ang": -1.75, "segregation_energy_eV": {"r2SCAN": -0.414, "PBEsol": -0.42, "RPBE": -0.356}, "r2SCAN": {"neighbours_ang": "1 Ru at 1.988, 2 Ru at 1.994, 2 Ru at 2.011, 1 Ru at 2.294, 1 Ru at 3.164, 2 Ru at 3.176", "bader_charge_e": -0.86, "segregation_on_the_coarser_mesh_eV": -0.437}}, {"height_ang": -3.06, "segregation_energy_eV": {"r2SCAN": -0.092}, "r2SCAN": {"neighbours_ang": "2 Ru at 1.996, 2 Ru at 2.013, 2 Ru at 2.017, 1 Ru at 3.165", "bader_charge_e": -0.9, "segregation_on_the_coarser_mesh_eV": -0.095}}, {"height_ang": -6.18, "role": "the reference", "stands_at_eV": 0.0, "r2SCAN": {"neighbours_ang": "4 Ru at 1.997, 1 Ru at 2.003, 1 Ru at 2.013", "bader_charge_e": -0.9}}], "relaxation_volume_at_the_reference_from_the_cell's_pressure_r2SCAN_ang3": 7.9, "clean_fault_r2SCAN": {"energy_mJ_per_m2": 589, "expansion_along_the_normal_ang": 0.06, "volume_for_each_site_ang3": 13.55}, "perfect_crystal_r2SCAN": {"space_group": "P6_3/mmc (194)", "unstrained_cell_to_which_the_indices_refer": {"a_ang": 2.704, "b_ang": 2.704, "c_ang": 4.263, "alpha": 90.0, "beta": 90.0, "gamma": 120.0}, "bulk_modulus_at_fixed_shape_and_sites_GPa": 338}, "structures_r2SCAN": {"about": "The atoms are those nearest the guest, in Å from it, with z along the fault's normal.", "cell_ang": [[0.0, -9.727, 0.0], [9.465, 4.864, 0.0], [0.0, 0.0, 37.078]], "at_a_height_of_-1.75_ang": ["C 0.000 0.000 0.000", "Ru 0.000 0.000 1.988", "Ru -1.432 1.257 -0.587", "Ru 1.432 1.257 -0.587", "Ru 1.407 -1.430 -0.137", "Ru -1.407 -1.430 -0.137", "Ru 0.000 -0.306 -2.273", "Ru 0.000 -2.620 1.774", "Ru -1.352 2.273 1.758", "Ru 1.352 2.273 1.758", "Ru -2.737 0.032 1.813", "Ru 2.737 0.032 1.813", "Ru 0.000 2.339 -2.583", "Ru 0.000 3.490 -0.128", "Ru -2.727 -0.311 -2.259", "Ru 2.727 -0.311 -2.259", "Ru 0.000 -3.686 -0.533", "Ru 1.360 -2.556 -2.561", "Ru -1.360 -2.556 -2.561", "Ru 2.705 -2.589 1.754", "Ru -2.705 -2.589 1.754", "Ru 1.369 -1.422 3.672", "Ru -1.369 -1.422 3.672", "Ru -4.052 1.190 -0.538", "Ru 4.052 1.190 -0.538", "Ru 4.048 -1.394 -0.133", "Ru -4.048 -1.394 -0.133", "Ru -2.716 2.318 -2.574", "Ru 2.716 2.318 -2.574", "Ru 2.711 3.486 -0.130"], "at_the_reference": ["C 0.000 0.000 0.000", "Ru -1.440 1.364 -0.212", "Ru 1.440 1.364 -0.212", "Ru -1.440 -1.373 0.190", "Ru 1.440 -1.373 0.190", "Ru 0.000 0.168 1.996", "Ru 0.000 -0.179 -2.005", "Ru 0.000 -2.477 2.237", "Ru 2.737 0.181 1.916", "Ru -2.737 0.181 1.916", "Ru 0.000 2.465 -2.268", "Ru 2.737 -0.195 -1.927", "Ru -2.737 -0.195 -1.927", "Ru -1.363 2.434 2.224", "Ru 1.363 2.434 2.224", "Ru 0.000 3.567 0.164", "Ru 0.000 -3.570 -0.188", "Ru -1.363 -2.447 -2.254", "Ru 1.363 -2.447 -2.254", "Ru -1.352 -0.953 3.914", "Ru 1.352 -0.953 3.914", "Ru 2.706 -2.442 2.206", "Ru -2.706 -2.442 2.206", "Ru 4.053 1.310 -0.191", "Ru 4.053 -1.316 0.166", "Ru -4.053 1.310 -0.191", "Ru -4.053 -1.316 0.166", "Ru -2.705 2.428 -2.239", "Ru 2.705 2.428 -2.239", "Ru -1.349 0.937 -3.959"]}, "run_times": ["r²SCAN relaxation of the perfect crystal, in the DFT code (2 atoms): 19 s on 8 vCPUs (AMD EPYC).", "a search of a boundary's structures on the learned potential PET-MAD (36 atoms): 39 s on 16 vCPUs (Intel Xeon).", "r²SCAN relaxation of a fault, with single points of it and of the perfect crystal, in the DFT code (36 atoms): 875 s on 16 vCPUs (AMD EPYC).", "a search of a guest's sites and forms on the learned potential PET-MAD (252 atoms): 143 s on 16 vCPUs (AMD EPYC).", "r²SCAN runs of the wide cell without a guest, in the DFT code, 2 runs (252 atoms): 697 to 3,319 s each on 16 vCPUs (Intel Xeon).", "r²SCAN relaxation and single point of a guest at one site, in the DFT code, 5 runs (253 atoms): 5,831 to 7,026 s each on 32 vCPUs (AMD EPYC 9755).", "PBEsol search for the perfect crystal's volume, in the DFT code (2 atoms): 7 s on 8 vCPUs (AMD EPYC).", "PBEsol single points on r²SCAN's structures, in the DFT code, 2 runs (253 atoms): 55 to 57 s each on one H100.", "RPBE search for the perfect crystal's volume, in the DFT code (2 atoms): 9 s on 8 vCPUs (AMD EPYC).", "RPBE single points on r²SCAN's structures, in the DFT code (253 atoms): 55 s on one H100.", "RPBE single points on r²SCAN's structures, in the DFT code (253 atoms): 2,289 s on 32 vCPUs (AMD EPYC 9755)."]}